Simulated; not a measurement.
{"material": "amorphous Si₈₂Y₁₃Sc₅ oxynitride with 38% N", "family": "silicate, aluminate and oxynitride glasses", "design": {"Al": 0, "Mg": 0, "Sr": 0, "La": 0, "Y": 13, "Sc": 5, "Ta": 0, "Ti": 0, "nitrogen": 38}, "nominal_atomic_percent": {"Si": 31.48, "Y": 4.99, "Sc": 1.92, "O": 38.2, "N": 23.41}, "method": "One small cell of this glass, which a learned potential quenched from the melt. r²SCAN in the DFT code relaxed the atoms without spin, in a cell whose volume the potential had set, and HSE06 was run on the result. A gap lies between a cell's highest filled and lowest empty levels at Γ, so tail and defect states count. The formation energy is from the elements' crystals and O₂ and N₂ molecules, with no correction. The quench is many orders of magnitude faster than any real melt's, and the glass has no hydrogen or pores, so a deposited film may be denser or lighter. This composition may crystallise, unmix or lose nitrogen when it is really melted.", "check_against_measurements": "None of these values has been checked against measurements.", "atoms_in_the_cell": {"N": 19, "O": 31, "Sc": 1, "Si": 26, "Y": 4}, "shows_crystalline_order": false, "formation_energy_ev_per_atom": -2.253, "r2scan_gap_ev": 3.849, "hse06_gap_ev": 4.858, "relaxation": {"converged": true, "steps": 9, "energy_change_ev": -0.122, "largest_force_left_ev_per_angstrom": 0.03}, "structure_from_the_learned_potential": {"cubic_cell_side_angstrom": 10.128, "positions_angstrom": {"N": [[8.102, 6.963, 6.739], [8.309, 1.536, 6.125], [8.225, 0.228, 9.205], [3.731, 3.492, 2.361], [3.3, 1.349, 4.563], [2.262, 8.423, 4.764], [9.431, 9.68, 1.636], [7.351, 0.53, 3.41], [4.533, 0.659, 2.13], [2.595, 5.779, 3.901], [0.231, 4.528, 3.036], [5.838, 5.974, 6.358], [5.623, 8.236, 7.961], [3.289, 2.085, 6.999], [0.516, 5.844, 5.878], [1.329, 3.287, 4.947], [5.45, 1.086, 8.697], [3.76, 7.865, 2.25], [3.647, 9.332, 9.794]], "O": [[9.918, 9.67, 4.172], [5.777, 0.932, 5.597], [0.99, 7.518, 2.491], [7.618, 2.76, 8.589], [1.782, 1.977, 2.537], [8.462, 7.721, 0.15], [6.812, 2.95, 4.162], [6.743, 9.498, 1.129], [1.185, 0.035, 8.731], [1.78, 4.47, 0.165], [4.056, 5.543, 0.684], [10.031, 2.777, 7.661], [3.338, 5.306, 7.088], [3.979, 9.767, 6.924], [9.472, 1.997, 3.114], [3.814, 3.055, 9.686], [6.179, 6.988, 1.155], [5.308, 3.585, 7.563], [8.288, 5.316, 0.967], [1.108, 8.128, 0.141], [2.374, 7.798, 8.009], [0.084, 8.549, 6.569], [5.125, 5.671, 3.066], [7.763, 5.725, 4.207], [6.856, 6.012, 8.949], [6.819, 1.881, 0.9], [4.403, 4.059, 5.032], [0.071, 6.21, 8.418], [8.049, 4.295, 6.47], [1.153, 0.652, 5.987], [2.109, 9.8, 1.819]], "Sc": [[9.736, 0.52, 7.665]], "Si": [[4.762, 6.568, 1.746], [0.809, 8.903, 1.567], [7.388, 6.468, 0.253], [3.413, 1.825, 2.895], [1.064, 5.051, 4.509], [2.441, 7.451, 3.397], [4.733, 4.673, 6.517], [7.124, 1.542, 4.89], [4.236, 0.945, 5.937], [0.909, 9.261, 5.29], [4.817, 9.595, 8.476], [4.413, 2.437, 8.3], [7.493, 5.665, 5.761], [9.809, 6.902, 6.928], [2.122, 1.971, 5.676], [3.293, 4.089, 0.716], [6.3, 0.698, 1.993], [8.44, 2.888, 7.151], [3.67, 9.422, 1.407], [7.04, 1.458, 9.378], [0.708, 2.909, 3.314], [3.939, 4.692, 3.61], [9.034, 0.38, 3.104], [2.073, 8.897, 9.114], [6.621, 6.972, 7.636], [8.225, 9.344, 0.414]], "Y": [[3.704, 7.519, 6.455], [8.015, 4.138, 2.888], [0.292, 5.98, 0.679], [1.315, 4.541, 7.704]]}}, "structure_relaxed_by_dft": {"cubic_cell_side_angstrom": 10.128, "positions_angstrom": {"N": [[8.105, 6.969, 6.74], [8.296, 1.542, 6.115], [8.216, 0.232, 9.19], [3.741, 3.481, 2.388], [3.321, 1.344, 4.574], [2.264, 8.429, 4.766], [9.421, 9.685, 1.619], [7.341, 0.532, 3.398], [4.53, 0.658, 2.11], [2.602, 5.78, 3.894], [0.238, 4.519, 3.029], [5.846, 5.964, 6.367], [5.624, 8.223, 8.006], [3.305, 2.091, 6.992], [0.51, 5.848, 5.87], [1.348, 3.301, 4.944], [5.445, 1.087, 8.686], [3.761, 7.861, 2.236], [3.635, 9.33, 9.781]], "O": [[9.937, 9.647, 4.141], [5.781, 0.914, 5.591], [0.988, 7.523, 2.503], [7.614, 2.773, 8.567], [1.789, 1.96, 2.557], [8.435, 7.734, 0.111], [6.79, 2.948, 4.163], [6.721, 9.487, 1.116], [1.169, 0.027, 8.723], [1.771, 4.463, 0.233], [4.043, 5.534, 0.712], [10.016, 2.79, 7.656], [3.331, 5.302, 7.079], [3.977, 9.767, 6.939], [9.472, 1.995, 3.137], [3.781, 3.046, 9.704], [6.187, 6.956, 1.156], [5.292, 3.598, 7.604], [8.32, 5.329, 0.961], [1.111, 8.121, 0.145], [2.353, 7.785, 7.986], [0.084, 8.565, 6.563], [5.13, 5.673, 3.084], [7.786, 5.749, 4.209], [6.883, 5.988, 8.942], [6.811, 1.87, 0.882], [4.411, 4.064, 5.048], [0.078, 6.229, 8.399], [8.065, 4.294, 6.423], [1.149, 0.673, 5.969], [2.107, 9.793, 1.817]], "Sc": [[9.743, 0.571, 7.668]], "Si": [[4.772, 6.552, 1.759], [0.799, 8.904, 1.565], [7.403, 6.456, 0.241], [3.415, 1.81, 2.912], [1.07, 5.049, 4.506], [2.451, 7.456, 3.404], [4.729, 4.671, 6.539], [7.12, 1.547, 4.886], [4.254, 0.947, 5.957], [0.912, 9.276, 5.291], [4.819, 9.594, 8.467], [4.396, 2.438, 8.32], [7.499, 5.677, 5.76], [9.812, 6.924, 6.91], [2.142, 1.986, 5.68], [3.294, 4.08, 0.746], [6.302, 0.692, 1.978], [8.429, 2.896, 7.12], [3.661, 9.424, 1.389], [7.045, 1.473, 9.349], [0.711, 2.895, 3.327], [3.953, 4.69, 3.63], [9.024, 0.371, 3.103], [2.069, 8.886, 9.094], [6.619, 6.967, 7.646], [8.204, 9.344, 0.396]], "Y": [[3.717, 7.506, 6.461], [7.997, 4.149, 2.908], [0.319, 5.959, 0.739], [1.294, 4.564, 7.677]]}}, "run_times": ["a learned potential's quench at 7 K/ps in LAMMPS, 4 melts to a run, 4 runs (399 to 401 atoms): 3,605 to 3,892 s each on 4 vCPUs (AMD EPYC).", "a learned potential's quench of 6 small cells in LAMMPS (81 atoms): 374 s on 4 vCPUs (AMD EPYC).", "r²SCAN relaxation, 6 runs (78 to 83 atoms): 35 to 63 s each on 16 vCPUs (Intel Xeon).", "r²SCAN single point, 6 runs (78 to 83 atoms): 6 to 14 s each on 16 vCPUs (Intel Xeon).", "HSE06 single point, 6 runs (78 to 83 atoms): 16 to 26 s each on 16 vCPUs (Intel Xeon)."]}